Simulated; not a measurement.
{"film": "amorphous In–Ga–Zn oxide (In:Ga:Zn = 1:1:2)", "defect": "two H in an oxygen vacancy", "series": "Pairs of H in oxygen vacancies in amorphous In–Ga–Zn oxide (In:Ga:Zn = 1:1:2), from site to site", "method": "Plane-wave PAW DFT in our DFT code, at the one k-point (¼, ¼, ¼) and at the film's own fixed lattice. r²SCAN found the structures, with the middle of a smooth cutoff at 330 eV in the searches and then at 540 eV. HSE06, DD-PBE0 and HISS are single points at those structures, at 510 eV. DD-PBE0 has 1/ε∞ = 0.28 of exact exchange, by the film's calculated ε∞, and HISS is a double range-separated hybrid. An even number of electrons was relaxed without spin, and then tested for a lower magnetic state in r²SCAN, but in the hybrids only at saddles with a narrow gap. \"HSE06, relaxed\" is no single point, but has each structure converged again in HSE06. At each charge DFT relaxed starting structures about the site, and for a full shell that stayed there a learned potential proposed more. The lowest form at the site was taken, which needn't be the lowest in the cell. Where hops were searched, it then settled, step by step, into any lower minimum that it reaches with its electrons kept, either over less than 0.2 eV or, if that minimum is no hop away, by a way no higher than its lowest hop. Values are for the settled form unless they say otherwise. At charge 0 only forms with both H on metals were searched, and others may lie lower. At +2, which was searched less widely, the pair is H₂, or one H on metal with a hydroxyl near it. A hop moves an O or H by over 1.5 Å to another site, or changes what an H is bonded to. It keeps any trapped electrons at every minimum and saddle on its way, and in r²SCAN has a barrier back of at least 0.15 eV. Its barrier is r²SCAN's highest saddle over the start, with no zero-point energy or correction for images. Where it has several, those within 0.1 eV of that one were tested too, and some lower ones, as where its prefactor is large. Its rate adds the waiting time over any of them that lengthens the wait by a quarter or more in some method. An untested one may still be the slowest. A rate is along that one way, and counts no time in any minimum but the start. A hop's end may fall further. A single hop may be undone, so these aren't the activation energies of diffusion. Climbing-image nudged elastic bands (NEBs) ran towards the likeliest neighbouring minima. A saddle was sought at each hump, and any that converged was relaxed down both sides, until saddles, or NEBs with no hump, joined the two ends, or a few rounds had run. The lowest hops found are given, with each sort of end in turn. Rates are from harmonic transition-state theory with quantum modes and no thermal expansion, times Skodje and Truhlar's tunnelling factor for a parabolic barrier. A prefactor is one saddle's rate divided by exp(−barrier/kT), so it includes the zero-point energy, which the barrier leaves out. Every method's rate has r²SCAN's prefactor, in which any other mode within 15 cm⁻¹ of zero counts as 15. The modes are the whole cell's, at the lower cutoff. Structures and charges are r²SCAN's. In, Ga and Zn count as bonded to O within 2.65, 2.35 and 2.5 Å, and to H within 2.45, 2.2 and 2.25. A bond to O is broken or made if it passes that by 0.15 Å on both sides. Coordinates are in Å from the O, the vacant site, the H or the middle of two H.", "film's_making": "The film is modelled by 8 cubic, periodic and stoichiometric cells of 162 atoms, with no surface and no hydrogen of their own. A learned potential cooled each from a melt, at 30 K/ps from 1,900 to 700 K, at no pressure. Most compositions were cooled more slowly, but those like this one then tend to crystallise. r²SCAN relaxed the cells to zero pressure, though a cube keeps a shear stress of about 1 GPa, and aged them: it put a vacancy (neutral, and +2) or a proton at each O, or a hydride beside each metal atom, relaxed, undid that and relaxed again, and kept any form that was over 0.04 eV lower with no O–O or metal–metal bond. A wider search can still find lower ones. A sputtered or ALD film isn't made so, and its structure may differ.", "known_errors": "At 34 sites r²SCAN's search was repeated with twice the effort and another seed. Of their 50 lowest barriers, 37 stayed within 0.05 eV. The rest moved by a median of 24%, and three several-fold, mostly as the defect began in another form. At the full cutoff and with opposite finite differences, 12 hops' r²SCAN prefactors moved by 0.08 of a decade (root mean square; 20%), but the harmonic approximation itself wasn't tested. Converged again in cells eight times as large, in r²SCAN at the lower cutoff, 61 barriers moved by 0.10 eV (root mean square; 12% of their mean), and most where the defect rearranges the film widely. Nine more had saddles whose filled level lay over r²SCAN's conduction edge or within 0.3 eV of it, and at least four of those ionised. Even with their electrons kept at the defect, the nine fell by 25% on average (17% in HSE06 at those structures), and two by over 75%. At the same structures, 31 r²SCAN barriers differed in VASP by 0.05 eV (root mean square; 6%). Against the RPA at the same structures, 36 barriers of defects with H were on average 12% lower in r²SCAN, and 7 to 8% in HSE06 and DD-PBE0, while HISS's scattered by 12%. For 24 of bare vacancies, the root mean square difference was 5% in HSE06 and DD-PBE0, 10% in r²SCAN and 14% in HISS.", "lab_check": "We found no measured barrier or rate that is known to be this defect's, so these values are unchecked. Models of films' anneals and transistors' drift that were built on like calculations have missed their tests against measurements.", "cell": {"atoms": "In18 Ga18 Zn36 O90", "side_Å": 12.83, "film's_density_g/cm³": 5.67}, "site": "cell 5, site 81 (InGaZn2), an O that was chosen at random, apart from its cell's others", "charges": [{"charge": "0", "start": {"vacant_O_site_in_the_perfect_film": {"its_metals_(and_how_many_O_each_has)": "Zn at 1.94 Å (4 O), Zn at 2.00 Å (4 O), In at 2.12 Å (5 O), Ga at 2.14 Å (5 O)", "Bader_charge_e": -1.28, "electron's_potential_energy_over_the_mean_at_O_eV": -0.39}, "hydrogen_is": "two H on metals", "hydrogen": [{"nearest_O_Å": 2.496, "its_metals": "In at 1.80 Å (4 O), Zn at 1.97 Å (4 O)", "other_H_Å": 2.328, "Bader_charge_e": -0.43}, {"nearest_O_Å": 2.871, "its_metals": "Zn at 1.61 Å (3 O), Zn at 1.68 Å (3 O), In at 2.44 Å (4 O)", "other_H_Å": 2.328, "Bader_charge_e": -0.45}]}, "search": "31 relaxations at neighbouring places, 22 NEBs and 30 saddles", "ionising": "It can give electrons to the conduction band, as it becomes one H on metal and a hydroxyl. In r²SCAN the lowest such way found has its top 1.42 eV over the start. That is only an upper bound, and has no rate, since the band lies well over its true edge at this k-point.", "hops": [{"hop": "from two H on metals to one H on metal and a hydroxyl", "saddles_on_the_way": 1, "H_moves_Å": [1.79, 0.05], "film's_change": {"furthest_move": "Zn by 0.63 Å", "move_over_0.5_Å": "1 Zn", "bonds_broken": "1 Zn–O", "bonds_made": "1 Zn–O"}, "saddle": {"its_unstable_mode_moves_most": "H", "hydrogen": [{"nearest_O_Å": 1.407, "next_O_Å": 2.6, "between_those_O_Å": 3.14, "nearest_O's_metals": "Zn at 2.01 Å (4 O), In at 2.09 Å (5 O), In at 2.31 Å (6 O)", "its_metals": "In at 1.94 Å (4 O), Zn at 2.16 Å (4 O)", "other_H_Å": 3.243, "Bader_charge_e": 0.0}, {"nearest_O_Å": 2.882, "its_metals": "Zn at 1.63 Å (3 O), Zn at 1.68 Å (3 O), In at 2.41 Å (4 O)", "other_H_Å": 3.243, "Bader_charge_e": -0.45}], "atoms_within_3.5_Å_of_the_moving_H_xyz": "H 0.00 0.00 0.00; O 1.16 -0.31 0.74; In -0.70 0.42 -1.75; Zn -0.26 -1.46 1.57; O -1.72 -0.04 1.96; Ga -1.96 1.54 0.94; In 2.35 -0.19 -1.24; O 0.78 -1.16 -2.29; O 1.11 1.60 -1.89; O -1.39 2.40 -0.64; Zn -0.17 -2.59 -1.51; In 1.93 1.08 2.09; O -0.26 -3.09 0.43; Zn 0.50 3.03 -0.67; O 0.93 2.80 1.18; H -2.96 -0.30 -1.30", "imaginary_wavenumber_cm⁻¹": 1202}, "end": {"hydrogen_is": "one H on metal and a hydroxyl", "hydrogen": [{"nearest_O_Å": 0.986, "next_O_Å": 2.68, "between_those_O_Å": 3.28, "nearest_O's_metals": "Zn at 2.09 Å (4 O), In at 2.13 Å (5 O), In at 2.53 Å (6 O)", "other_H_Å": 3.947, "Bader_charge_e": 0.5}, {"nearest_O_Å": 2.86, "its_metals": "Zn at 1.61 Å (3 O), Zn at 1.66 Å (3 O), In at 2.44 Å (4 O)", "other_H_Å": 3.947, "Bader_charge_e": -0.45}], "trapped_electrons": {"of_the_highest_filled_level": "In with 4 O has 18% (and gains 0.69 e)"}}, "end_over_the_start_eV": {"r²SCAN": 0.42, "HSE06": 0.51, "DD-PBE0": 0.61, "HISS": 0.91, "HSE06, relaxed": 0.49}, "barrier_eV": {"r²SCAN": 1.02, "HSE06": 1.14, "DD-PBE0": 1.21, "HISS": 1.48, "HSE06, relaxed": 1.15}, "barrier's_range_across_methods": {"eV": 0.46, "percent_of_their_mean": 38}, "zero-point_change_eV": -0.1, "rates": {"100 °C": {"prefactor_THz": 440.0, "log10_of_the_rate_per_second": {"r²SCAN": 0.9, "HSE06": -0.8, "DD-PBE0": -1.7, "HISS": -5.3, "HSE06, relaxed": -0.8}, "range_in_decades": 6.2, "H's_rate_over_D's": 3.5}, "250 °C": {"prefactor_THz": 130.0, "log10_of_the_rate_per_second": {"r²SCAN": 4.3, "HSE06": 3.1, "DD-PBE0": 2.4, "HISS": -0.1, "HSE06, relaxed": 3.1}, "range_in_decades": 4.4, "H's_rate_over_D's": 2.1}, "400 °C": {"prefactor_THz": 84.0, "log10_of_the_rate_per_second": {"r²SCAN": 6.3, "HSE06": 5.4, "DD-PBE0": 4.8, "HISS": 2.9, "HSE06, relaxed": 5.3}, "range_in_decades": 3.4, "H's_rate_over_D's": 1.8}}, "notes": ["At the end, in r²SCAN and HSE06, the highest filled level lies over the conduction edge or within 0.3 eV of it, so in a larger cell the band may take its electrons."]}, {"hop": "H moves among the metals", "saddles_on_the_way": 2, "H_moves_Å": [3.34, 0.29], "film's_change": {"furthest_move": "Zn by 0.92 Å", "move_over_0.5_Å": "2 Zn and 2 O", "bonds_broken": "2 Zn–O", "bonds_made": "3 Zn–O"}, "saddle": {"its_unstable_mode_moves_most": "H", "hydrogen": [{"nearest_O_Å": 2.192, "its_metals": "Zn at 1.79 Å (4 O), In at 2.00 Å (5 O), In at 2.34 Å (5 O)", "other_H_Å": 4.181, "Bader_charge_e": -0.49}, {"nearest_O_Å": 2.7, "its_metals": "Zn at 1.68 Å (3 O), Zn at 1.76 Å (3 O), In at 2.26 Å (4 O)", "other_H_Å": 4.181, "Bader_charge_e": -0.45}], "atoms_within_3.5_Å_of_the_moving_H_xyz": "H 0.00 0.00 0.00; Zn -0.19 -1.75 -0.31; In 1.89 0.58 0.27; O -2.06 -0.74 0.12; Ga -1.95 0.85 -0.85; O 1.77 -1.19 -0.94; In -1.26 0.26 1.95; O 0.61 1.35 1.98; O 1.08 2.39 -0.63; O -1.66 2.09 0.56; Ga 0.09 2.75 0.85; O -1.17 1.36 -2.47; O 0.47 -2.70 1.36; Zn 2.29 -2.30 0.78; O 2.76 -0.59 1.88; Zn 0.62 2.35 -2.46", "imaginary_wavenumber_cm⁻¹": 206}, "end": {"hydrogen_is": "two H on metals", "hydrogen": [{"nearest_O_Å": 2.355, "its_metals": "Zn at 1.81 Å (4 O), In at 1.86 Å (5 O), In at 2.11 Å (5 O)", "other_H_Å": 4.979, "Bader_charge_e": -0.46}, {"nearest_O_Å": 2.72, "its_metals": "Zn at 1.69 Å (3 O), Zn at 1.75 Å (3 O), In at 2.25 Å (4 O)", "other_H_Å": 4.979, "Bader_charge_e": -0.45}]}, "end_over_the_start_eV": {"r²SCAN": 1.2, "HSE06": 1.21, "DD-PBE0": 1.22, "HISS": 1.29, "HSE06, relaxed": 1.21}, "barrier_eV": {"r²SCAN": 1.39, "HSE06": 1.41, "DD-PBE0": 1.44, "HISS": 1.58, "HSE06, relaxed": 1.41}, "barrier's_range_across_methods": {"eV": 0.19, "percent_of_their_mean": 13}, "zero-point_change_eV": -0.05, "rates": {"100 °C": {"prefactor_THz": 12.0, "log10_of_the_rate_per_second": {"r²SCAN": -5.7, "HSE06": -6.0, "DD-PBE0": -6.3, "HISS": -8.2, "HSE06, relaxed": -5.9}, "range_in_decades": 2.6, "H's_rate_over_D's": 1.4}, "250 °C": {"prefactor_THz": 8.9, "log10_of_the_rate_per_second": {"r²SCAN": -0.4, "HSE06": -0.6, "DD-PBE0": -0.9, "HISS": -2.2, "HSE06, relaxed": -0.6}, "range_in_decades": 1.8, "H's_rate_over_D's": 1.3}, "400 °C": {"prefactor_THz": 7.7, "log10_of_the_rate_per_second": {"r²SCAN": 2.5, "HSE06": 2.3, "DD-PBE0": 2.1, "HISS": 1.1, "HSE06, relaxed": 2.3}, "range_in_decades": 1.4, "H's_rate_over_D's": 1.2}}}, {"hop": "from two H on metals to H₂", "saddles_on_the_way": 1, "H_moves_Å": [6.79, 5.66], "film's_change": {"furthest_move": "Zn by 0.61 Å", "move_over_0.5_Å": "2 Zn", "bonds_broken": "1 Zn–O", "bonds_made": "2 Zn–O"}, "saddle": {"its_unstable_mode_moves_most": "H", "hydrogen": [{"nearest_O_Å": 2.892, "its_metals": "In at 2.12 Å (4 O), Zn at 2.21 Å (4 O), Zn at 2.23 Å (3 O)", "other_H_Å": 0.877, "Bader_charge_e": 0.04}, {"nearest_O_Å": 2.708, "its_metals": "Zn at 1.80 Å (4 O), Zn at 1.85 Å (3 O)", "other_H_Å": 0.877, "Bader_charge_e": -0.25}], "atoms_within_3.5_Å_of_the_moving_H_xyz": "H 0.00 0.00 0.00; H -0.84 -0.27 -0.01; In 1.90 0.71 -0.60; Zn -1.81 1.18 -0.42; Zn -0.70 -2.11 -0.01; Ga 0.65 1.86 1.98; O -1.09 2.26 1.44; O -0.41 -2.17 1.87; O 0.69 -2.52 -1.27; O 1.30 0.98 -2.64; O 0.93 0.29 3.00; O -0.96 2.72 -1.40; O 1.28 2.89 0.55; O -2.21 0.54 -2.42; Zn 2.45 -2.32 -0.38; O -3.27 0.75 0.67; Zn -0.90 -0.93 3.23; O -2.31 -2.44 -0.93", "imaginary_wavenumber_cm⁻¹": 121}, "end": {"hydrogen_is": "H₂", "hydrogen": [{"nearest_O_Å": 2.631, "other_H_Å": 0.75, "Bader_charge_e": -0.01}, {"nearest_O_Å": 2.521, "other_H_Å": 0.75, "Bader_charge_e": 0.0}], "trapped_electrons": {"of_the_highest_filled_level": "In with 4 O has 14% (and gains 0.48 e), Zn with 3 O has 13% (and gains 0.36 e), Zn with 3 O has 12% (and gains 0.34 e)", "closest_of_those_metals": "Zn–Zn at 2.52 Å, against 2.83 in the perfect film"}}, "end_over_the_start_eV": {"r²SCAN": 0.0, "HSE06": 0.11, "DD-PBE0": 0.18, "HISS": 0.41}, "barrier_eV": {"r²SCAN": 1.41, "HSE06": 1.51, "DD-PBE0": 1.57, "HISS": 1.76, "HSE06, relaxed": 1.51}, "barrier's_range_across_methods": {"eV": 0.35, "percent_of_their_mean": 23}, "zero-point_change_eV": -0.05, "rates": {"100 °C": {"prefactor_THz": 130.0, "log10_of_the_rate_per_second": {"r²SCAN": -4.9, "HSE06": -6.3, "DD-PBE0": -7.1, "HISS": -9.7, "HSE06, relaxed": -6.3}, "range_in_decades": 4.8, "H's_rate_over_D's": 1.1}, "250 °C": {"prefactor_THz": 120.0, "log10_of_the_rate_per_second": {"r²SCAN": 0.5, "HSE06": -0.5, "DD-PBE0": -1.1, "HISS": -2.9, "HSE06, relaxed": -0.5}, "range_in_decades": 3.4, "H's_rate_over_D's": 1.1}, "400 °C": {"prefactor_THz": 110.0, "log10_of_the_rate_per_second": {"r²SCAN": 3.5, "HSE06": 2.7, "DD-PBE0": 2.3, "HISS": 0.8, "HSE06, relaxed": 2.7}, "range_in_decades": 2.7, "H's_rate_over_D's": 1.0}}, "notes": ["At the end, relaxing in HSE06 led to another structure, with a move of 0.6 Å, so that has no value."]}]}], "note_on_the_runs": "A run of rough relaxations has up to four, with the time of all and the steps of the longest.", "run_times": ["rough r²SCAN relaxations of a search, in our DFT code, 8 runs (163 atoms): 270 to 546 s each on 8 vCPUs (AMD EPYC).", "rough r²SCAN bands, with their saddles and descents, in our DFT code, 22 runs (163 atoms): 273 to 2,334 s each on 8 vCPUs (AMD EPYC, Intel Xeon).", "r²SCAN saddle search and single point, in our DFT code, 4 runs (163 atoms): 271 to 306 s each on 8 vCPUs (AMD EPYC).", "single points in HSE06, DD-PBE0, HISS, with the search for lower states, in our DFT code, 6 runs (163 atoms): 40 to 101 s each on one H200.", "HSE06 saddle search and single point, in our DFT code, 3 runs (163 atoms): 27 to 34 s each on one H200.", "r²SCAN relaxation and single point, in our DFT code, 3 runs (163 atoms): 216 to 246 s each on 8 vCPUs (AMD EPYC).", "HSE06 relaxation and single point, in our DFT code, 3 runs (163 atoms): 26 to 40 s each on one H200.", "the whole cell's rough r²SCAN force constants, by finite differences, in our DFT code, 4 runs (163 atoms): 157 to 199 s each on one H200."]}